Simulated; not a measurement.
{"formula": "LaNiZn", "space_group": "Pnma", "property": "Bader charges", "method": {"name": "r²SCAN, with Bader's analysis of the density", "program": "our DFT code", "known_error": "In our tests on over 100 crystals, our DFT code's and VASP's mean charges of an element differed by 0.01 e in the median, and by about 0.3 e at most, in perchlorates, where our DFT code's match a calculation with all the electrons."}, "notes": ["A Bader charge is not an oxidation state: in a salt it's usually smaller, and in an alloy it also counts how the atoms share the space.", "Our own script averages the atoms' charges, and gives any maximum of the density on a bond between two like atoms of a non-metal or metalloid to those atoms.", "Electrons between the atoms, as in an electride, count as an atom's unless the density has a maximum there."], "values": {"mean_charges_e": {"La": 1.23, "Ni": -0.91, "Zn": -0.32}, "mean_basin_volumes_Å3": {"La": 22.2, "Ni": 18.6, "Zn": 17.6}}, "structure": {"cell": {"a": 6.932, "b": 4.201, "c": 8.013}, "sites": [["La", "4c", 0.05, 0.25, 0.1829], ["Ni", "4c", 0.2651, 0.25, 0.8824], ["Zn", "4c", 0.128, 0.25, 0.5598]], "relaxed_in": "r²SCAN", "starting_structure": "a guess, made by putting other elements into another crystal's structure, and relaxing or resizing it with learned potentials"}, "ground_state": {"method": "r²SCAN", "program": "our DFT code", "energy_above_hull_meV_per_atom": 5, "magnetic_order": "none"}, "run_times": {"this_property": ["Our DFT code, r²SCAN single point with Bader charges (12 atoms, 360 k-points): 86 s on 4 vCPUs (Intel Xeon)."]}}